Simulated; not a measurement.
{"series": "Mg in place of Mo at the dislocations of Mo", "what_changes": "the dislocation", "about": "These values are gathered from the members' own records, and the series may have further members that aren't given here. A pair of members is compared in the methods that have both. The methods disagree on it if two put it in opposite orders, each by more than any stated margin, and it's otherwise too close to tell if one is within that margin. Signs are counted likewise. A percentage is null where the mean size is within the margin. Agreement between methods doesn't show that they're right.", "quantities": [{"quantity": "the binding energy at the best place found, in eV (positive for attraction)", "methods_and_checks": ["Plane-wave PAW DFT, on periodic arrays of dislocations 1 to 4 nm apart. PBEsol relaxed the structures, or RPBE those of Fe, Co and Ni, and the other methods are single points. This kind of calculation narrowly missed its check against measurements. r²SCAN gave 9 of 13 bindings within a factor of 1.5 (median error 18%), while H in Al, N in Fe, O in Ta and Ag in Al were 36 to 70% too weak. Differences between like cases had 13 of 16 signs right, but a median error of 53%, where 50% was allowed. That covers only the hosts Al, Fe, Ni, Cu, Ag, Ta and W."], "members": [{"member": "1/2⟨111⟩ edge dislocation", "PBEsol": 0.67, "r²SCAN": 0.7, "RPBE": 0.68}, {"member": "1/2⟨111⟩ screw dislocation", "PBEsol": 0.36, "r²SCAN": 0.44, "RPBE": 0.39}, {"member": "1/2⟨111⟩ 71° mixed dislocation", "PBEsol": 0.5, "r²SCAN": 0.56, "RPBE": 0.54}, {"member": "⟨100⟩ edge dislocation", "PBEsol": 0.92, "r²SCAN": 0.92, "RPBE": 0.88}], "agreement": {"margin": 0.03, "all methods": {"on_each_member's_sign": {"agree": 4, "disagree": 0}, "on_each_pair's_order": {"agree": 6, "disagree": 0}}, "r²SCAN against PBEsol": {"on_each_member's_sign": {"agree": 4, "disagree": 0}, "on_each_pair's_order": {"agree": 6, "disagree": 0}, "mean_difference": 0.0425, "mean_absolute_difference_as_percent_of_the_mean_size": 6.9, "mean_absolute_difference_in_changes_between_members_as_percent_of_their_mean_size": 14.6}, "RPBE against PBEsol": {"on_each_member's_sign": {"agree": 4, "disagree": 0}, "on_each_pair's_order": {"agree": 6, "disagree": 0}, "mean_difference": 0.01, "mean_absolute_difference_as_percent_of_the_mean_size": 4.9, "mean_absolute_difference_in_changes_between_members_as_percent_of_their_mean_size": 14.1}}}]}